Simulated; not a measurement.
{"formula": "Ba2Ga2O5", "space_group": "Imma", "property": "band gap", "method": {"name": "HSE06, without phonons or spin–orbit coupling, but for the values that name the coupling", "program": "dft", "known_error": "In our tests on 31 oxides and halides of Zn, Cd, Ga, In, Ge, Sn or Sb, HSE06's gap was nearly always narrower than the measured one, by 0.55 eV on average."}, "notes": ["Coordinates of k are in the reciprocal axes of the conventional cell."], "caution": "The crystal's structure or ground state is in some doubt; see the notes after the results.", "structure": {"cell": {"a": 5.769, "b": 15.347, "c": 5.87}, "sites": [["Ba", "8h", 0, 0.1176, 0.5007], ["Ga", "4a", 0, 0, 0], ["Ga", "4e", 0, 0.25, 0.0579], ["O", "4c", 0.25, 0.25, 0.25], ["O", "8g", 0.25, 0.0073, 0.25], ["O", "8h", 0, 0.1392, 0.9424]], "relaxed_in": "r²SCAN", "starting_structure": "a guess, made by putting other elements into another crystal's structure, and relaxing or resizing it with learned potentials"}, "values": {"band_gap_eV": 2.78, "gap_type": "direct", "valence_top_at": "Γ", "conduction_bottom_at": "Γ", "least_direct_gap_eV": 2.78, "band_gap_with_spin_orbit_eV": 2.78}, "ground_state": {"method": "r²SCAN", "program": "dft", "energy_above_hull_meV_per_atom": 100, "band_gap_eV": 1.78, "magnetic_order": "none"}, "notes_on_the_results": {"notes": ["The valence bands are as high at the zone-boundary point k = (0, 1, 0), to within 0.01 eV.", "Spin–orbit coupling doesn't change the gap in r²SCAN on this structure, and so is taken not to change HSE06's.", "The remaining notes are on the crystal's structure and ground state.", "Learned potentials relaxed some other structures of this formula and put them higher, and DFT didn't calculate them, so one may still be lower."]}, "run_times": {"this_property": ["HSE06 single point with band energies (18 atoms, 32 k-points, bands at 4 k-points): 25 s on 16 vCPUs (AMD EPYC).", "r²SCAN+SOC single point with band energies (18 atoms, 32 k-points, with a search for the band edges over many further k-points): 18 s on 16 vCPUs (AMD EPYC).", "Together these used 11 vCPU-minutes.", "Of these, the runs added for a study of the band edges with spin–orbit coupling (methods run: r²SCAN+SOC) used 4.8 vCPU-minutes.", "A calculation may also rest on runs that weren't added for it."]}}